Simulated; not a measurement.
{"formula": "Y2Sc3S7", "space_group": "C2/m", "property": "orbital make-up of the electronic states", "method": {"name": "r²SCAN, with Löwdin's projections of the states", "program": "our DFT code", "known_error": "In our tests on 61 crystals, our DFT code and VASP agreed within 0.05 eV on a centre and 1 point on a share nine times in ten, but another choice of orbitals often changes a share by 10 to 60% of itself, and typically moves a centre by 0.1 eV, or by 0.3 for an early metal's d and 0.7 for a metal's p."}, "notes": ["Our DFT code projects the states on free atoms' orbitals, made orthogonal by Löwdin's method, and our own script averages over energy, so counts and shares are approximate.", "A shell's centre is the mean energy of the middle 80% of its filled states, over all its element's atoms, and its marks are the means around their 10% and 90% points. Its count includes its share of the bonds, so a formally empty shell has one too.", "Energies are from the Fermi level, and states are counted down to −17 eV. A shell may have gaps between its marks, so its centre is a mean and needn't be a level. Weight in a distant band can pull a mark far out, and the centre too.", "Densities of states are of both spins, and are converged to about 5%, except beside narrow peaks and in dips. Those at the Fermi level are averaged over about 0.1 eV, so beside a steep edge they take in its tail.", "The rest of the states lies in shells that aren't named, such as most elements' outer s, or in no orbital, as between the atoms. Most metals' empty p shells aren't projected on, so their neighbours' counts and shares take in part of that weight.", "The d shells of Y and Sc are wide enough to take in part of the neighbours' states, so their weight in the filled states and at the Fermi level can be too high."], "values": {"filled_shells": {"Y 4d": {"electrons_per_atom": 1.8, "centre_eV": null, "lower_mark_eV": null, "upper_mark_eV": -2.6}, "Sc 3d": {"electrons_per_atom": 1.7, "centre_eV": null, "lower_mark_eV": null, "upper_mark_eV": -1.1}, "S 3p": {"electrons_per_atom": 4.8, "centre_eV": -4.39, "lower_mark_eV": -6.0, "upper_mark_eV": -2.9}}, "states_at_the_fermi_level_per_eV_per_atom": 0.12, "mean_states_per_eV_per_atom_in_ranges_from_the_fermi_level": {"−1.5 to 0 eV": 0.056, "−0.3 to 0 eV": 0.12, "0 to 0.3 eV": 0.25, "0 to 1.5 eV": 0.71}, "shares_at_the_fermi_level_percent": {"Sc 3d": 66, "Y 4d": 19, "S 3p": 9, "the rest": 6}, "states_at_the_fermi_level_per_eV_per_atom_of_its_element": {"Y 4d": 0.14, "Sc 3d": 0.33, "S 3p": 0.02}}, "structure": {"cell": {"a": 12.186, "b": 3.699, "c": 11.249, "beta": 104.61}, "sites": [["Y", "4i", 0.3025, 0, 0.1942], ["Sc", "2a", 0, 0, 0], ["Sc", "4i", 0.1112, 0, 0.4263], ["S", "2d", 0, 0.5, 0.5], ["S", "4i", 0.0292, 0, 0.7839], ["S", "4i", 0.2616, 0, 0.6394], ["S", "4i", 0.3463, 0, 0.9508]], "relaxed_in": "r²SCAN", "starting_structure": "a guess, made by putting other elements into another crystal's structure, and relaxing or resizing it with learned potentials"}, "ground_state": {"method": "r²SCAN", "program": "our DFT code", "energy_above_hull_meV_per_atom": 0, "magnetic_order": "none"}, "notes_on_the_results": {"notes": ["Part of Y 4d lies far down, among the s bands, which pull its lower mark down to −13.9 eV, and can pull its centre too, which comes out at −5.50 eV, so neither is given as a value.", "Part of Sc 3d lies far down, among the s bands, which pull its lower mark down to −10.6 eV, and can pull its centre too, which comes out at −4.46 eV, so neither is given as a value.", "Within 1.5 eV of the Fermi level the density of states, per eV and atom and averaged over about 0.1 eV, is highest (1.19) at the upper end of that range. Unaveraged, it is under 0.002, as in a gap or a very light band, from about −1.93 to −1.08 eV."]}, "run_times": {"this_property": ["Our DFT code, r²SCAN single point with density of states (12 atoms, 400 k-points, 2,166-point k-mesh for the density of states): 59 s on 16 vCPUs (AMD EPYC)."]}}